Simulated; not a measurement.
{"formula": "Fr3RhF7", "space_group": "P4/mbm", "property": "magnetic ground state among collinear orders", "method": {"name": "r²SCAN", "program": "dft", "known_error": "On insulators without a U in our tests, it told rightly whether a magnet has a net moment or is an antiferromagnet in 124 of 135, missed measured ordered moments by 0.4 μB on average, and gave an order to 9 of 22 that really have none."}, "notes": ["The moments are spins alone, and a site's is that within a sphere whose radius is about 0.4 of its atom's shortest bond. That holds only a third to three quarters of a 4d or 5d ion's spin.", "A label such as F2 counts that element's sites, in the structure's order.", "The values with spin–orbit coupling rest on a further run, with no atom moved and the spins started along c. All the others leave it out.", "Nearly all the compounds of Fr from which the hull is built are copies of like elements' compounds, so a missing competing phase is likelier than usual.", "The magnetic orders were compared without spin–orbit coupling, which is strong on Rh, and can change which is lowest."], "caution": "Some of these results are doubtful; see the notes after them.", "structure": {"cell": {"a": 8.554, "c": 6.477}, "sites": [["Fr", "2a", 0, 0, 0], ["Fr", "4h", 0.189, 0.689, 0.5], ["Rh", "2d", 0, 0.5, 0], ["F", "2b", 0, 0, 0.5], ["F", "4g", 0.1573, 0.6573, 0], ["F", "8k", 0.3875, 0.8875, 0.211]], "relaxed_in": "r²SCAN", "starting_structure": "a guess, made by putting other elements into another crystal's structure, with its cell estimated from like compounds, by learned potentials and a fit to DFT's volumes"}, "values": {"magnetic_order": "ferromagnetic", "kind_of_order_is_decided_in_this_method": false, "net_moment_μB_per_formula_unit": 1.0, "magnetisation_T": 0.049, "site_moments_μB": {"Rh": 0.58, "F2": 0.06}, "with_spin_orbit": {"sizes_of_spin_moments_μB": {"Rh": 0.57}, "net_spin_moment_μB_per_formula_unit": 0.99}, "without_it_on_the_same_k_points": {"sizes_of_spin_moments_μB": {"Rh": 0.58}, "net_spin_moment_μB_per_formula_unit": 1.0}, "list_of_orders": [{"order": "spins opposed in half of the Rh–Rh pairs at 6.05 Å and none at 6.48 Å", "energy_meV_per_magnetic_atom": -0.2}, {"order": "spins opposed in half of the Rh–Rh pairs at 6.05 Å and all at 6.48 Å", "energy_meV_per_magnetic_atom": -0.1}, {"order": "spins opposed in all of the Rh–Rh pairs at 6.05 Å and all at 6.48 Å", "energy_meV_per_magnetic_atom": -0.1}, {"order": "spins opposed in none of the Rh–Rh pairs at 6.05 Å and all at 6.48 Å", "energy_meV_per_magnetic_atom": 0.0}, {"order": "parallel spins", "energy_meV_per_magnetic_atom": 0}]}, "ground_state": {"method": "r²SCAN", "program": "dft", "energy_above_hull_meV_per_atom": 0}, "notes_on_the_results": {"notes": ["By their coarse meshes of k-points, the list's energies can be several meV off.", "The lowest orders that were compared lie within 1 meV per magnetic atom of each other, so in this method the crystal would order only below about 10 K, if at all, unless other pairs of spins couple more strongly.", "The magnetic order is undecided, since the lowest states are too close to rank with confidence. One of them has opposed spins and no net moment, and the values are for another.", "This is the lowest state found from seven collinear starts. The list's distances and energies, per Rh, are from rougher runs with fewer k-points, on the structure relaxed from parallel spins. The differences below zero are too small for those runs to tell, and the lowest had no final run. In the rougher runs, an opposed order at −0.1 meV per Rh has a gap in r²SCAN that is 0.07 eV wider than parallel spins'. The list leaves out further states, from 0.0 up.", "Without a U, the gap in r²SCAN of a compound with moments on an open d shell can be several times too narrow."]}}